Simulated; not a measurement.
{"material": "Pcca BiGaO₃(100) on P4₂/mnm PbO₂(100)", "family": "junctions of semiconductors and insulators", "design": {"substrate": "PbO2", "film": "BiGaO3", "fit": 1}, "method": "Our DFT code. r²SCAN+rVV10 with PAW at 480 eV and a dipole correction, on two stoichiometric slabs that meet at one interface, in vacuum. A metal's slab is about 12 Å thick, and another's about 18 to 22 Å, or less in the densest crystals. The learned potential PET-MAD, with D3, thins the strained film, relaxes each slab's far face, and searches the placings of a few stored endings. It moves a magnetic metal, and some other magnets, only as a whole, and those thin as a usual metal does. For up to three pairs of endings, DFT then relaxes up to 6 Å on each side of the interface, with the rest of the film rigid, and the same atoms of each slab alone. The values are those of the pair with the highest work of separation less the cost of its two cuts, which is the potential's less what the bare slabs gain in DFT. Band edges are the unstrained bulk crystals' in HSE06, plus spin–orbit shifts from r²SCAN in VASP where an element is as heavy as Cu (in a magnet, only with Se, Br, Te or I). They are lined up by the atoms' potentials in each slab's middle, and followed to the interface along any field there. Where a metal's carriers enter r²SCAN's own bands, they are read just behind the relaxed atoms. The crystals were relaxed once beforehand in VASP's r²SCAN+rVV10, and PET-MAD ranked their faces.", "check_against_measurements": {"summary": "The valence offsets were compared with published measurements on 103 pairs, whatever face was measured, and the conduction offsets on 40, many of them derived from measured gaps. They were 0.91 and 0.93 eV off (root mean square). Half of the valence offsets were within 0.38 eV, but 19 missed by over 1 eV, and the worst by 3.9 eV. Sorted afterwards, those with a face that is said to be made neutral by a partly filled plane, or with a warning of a field, did no better than predicting no change, and those with a gap of over 6 eV were about 1.2 eV off. The work and the dipole are unchecked. About a fifth of the library was added after this comparison: most of its magnets, ordered alloys and semimetals, every crystal of over 24 atoms, and those with Pr, Nd or a noble gas.", "properties": {"valence offset": {"bar": "missed, with a mean error in a change of 0.92 eV, against a bar of 0.35 and 1.76 for predicting no change", "least_change_taken_as_resolved": "0.95 eV"}, "conduction offset": {"bar": "missed, with a mean error in a change of 0.70 eV, against a bar of 0.35 and 1.42 for predicting no change", "least_change_taken_as_resolved": "0.95 eV"}}}, "no_result": "PbO₂ has no gap in HSE06 with spin–orbit coupling.", "run_times": ["r²SCAN+rVV10 potentials and edges of a bulk crystal in our DFT code, 2 runs (6 to 20 atoms): 7 to 19 s each on 16 vCPUs (AMD EPYC, Intel Xeon).", "HSE06 band edges of a bulk crystal in our DFT code (6 atoms): 9 s on 16 vCPUs (AMD EPYC).", "HSE06 band edges of a bulk crystal in our DFT code (20 atoms): 26 s on 60 vCPUs (AMD EPYC).", "structure search with the learned potential PET-MAD and D3 (151 atoms): 675 s on 16 vCPUs (AMD EPYC)."]}